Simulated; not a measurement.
{"formula": "Ba2CaB18", "space_group": "P4/mmm", "property": "orbital make-up of the electronic states", "method": {"name": "r²SCAN, with Löwdin's projections of the states", "program": "our DFT code", "known_error": "In our tests on 61 crystals, our DFT code and VASP agreed within 0.05 eV on a centre and 1 point on a share nine times in ten, but another choice of orbitals often changes a share by 10 to 60% of itself, and typically moves a centre by 0.1 eV, or by 0.3 for an early metal's d and 0.7 for a metal's p."}, "notes": ["Our DFT code projects the states on free atoms' orbitals, made orthogonal by Löwdin's method, and our own script averages over energy, so counts and shares are approximate.", "A shell's centre is the mean energy of the middle 80% of its filled states, over all its element's atoms, and its marks are the means around their 10% and 90% points. Its count includes its share of the bonds, so a formally empty shell has one too.", "Energies are from the Fermi level, and states are counted down to −17 eV. A shell may have gaps between its marks, so its centre is a mean and needn't be a level. Weight in a distant band can pull a mark far out, and the centre too.", "Densities of states are of both spins, and are converged to about 5%, except beside narrow peaks and in dips. Those at the Fermi level are averaged over about 0.1 eV, so beside a steep edge they take in its tail.", "The rest of the states lies in shells that aren't named, such as most elements' outer s, or in no orbital, as between the atoms. Most metals' empty p shells aren't projected on, so their neighbours' counts and shares take in part of that weight.", "The empty d shells of Ba and Ca are projected on for the shares, and not for the counts.", "The d shells of Ba and Ca are wide enough to take in part of the neighbours' states, so their weight at the Fermi level can be too high.", "These states are calculated without spin–orbit coupling, which would split Ba 5p."], "caution": "The crystal's structure or ground state is in some doubt; see the notes after the results.", "values": {"filled_shells": {"Ba 5p": {"electrons_per_atom": 5.9, "centre_eV": -12.31, "lower_mark_eV": -12.9, "upper_mark_eV": -8.5}, "B 2p": {"electrons_per_atom": 2.5, "centre_eV": -4.2, "lower_mark_eV": -10.9, "upper_mark_eV": -1.3}}, "states_at_the_fermi_level_per_eV_per_atom": 0.012, "mean_states_per_eV_per_atom_in_ranges_from_the_fermi_level": {"−1.5 to 0 eV": 0.2, "−0.3 to 0 eV": 0.04, "0 to 0.3 eV": 0.01, "0 to 1.5 eV": 0.038}, "shares_at_the_fermi_level_percent": {"B 2p": 83, "Ba 5d": 12, "Ca 3d": 4, "the rest": 1}, "states_at_the_fermi_level_per_eV_per_atom_of_its_element": {"Ba 5d": 0.014, "Ca 3d": 0.01, "B 2p": 0.011}}, "structure": {"cell": {"a": 4.225, "c": 12.678}, "sites": [["Ba", "2g", 0, 0, 0.3312], ["Ca", "1a", 0, 0, 0], ["B", "2h", 0.5, 0.5, 0.0658], ["B", "2h", 0.5, 0.5, 0.262], ["B", "2h", 0.5, 0.5, 0.401], ["B", "4o", 0.2049, 0.5, 0.5], ["B", "8t", 0.204, 0.5, 0.1625]], "relaxed_in": "r²SCAN", "starting_structure": "a guess, made by putting other elements into another crystal's structure, and relaxing or resizing it with learned potentials"}, "ground_state": {"method": "r²SCAN", "program": "our DFT code", "energy_above_hull_meV_per_atom": 5, "magnetic_order": "none"}, "notes_on_the_results": {"notes": ["Within 1.5 eV of the Fermi level the density of states, per eV and atom and averaged over about 0.1 eV, is highest (0.54) at the lower end of that range. Within 1.5 eV of the Fermi level it is lowest (0.005) at +0.05 eV.", "The remaining notes are on the crystal's structure and ground state.", "The ground state's bands, in r²SCAN, touch or overlap only slightly, and that functional can close a real gap."]}, "run_times": {"this_property": ["Our DFT code, r²SCAN single point with density of states, 2 runs (21 atoms, 243 k-points, 1,536-point k-mesh for the density of states): 18 to 19 s each on 16 vCPUs (AMD EPYC).", "Of these, the runs added for the analysis of the shells (methods run: r²SCAN) used 4.8 vCPU-minutes.", "Of these, the runs added for the analysis of the Fermi level (methods run: r²SCAN) used 5.1 vCPU-minutes.", "A calculation may also rest on runs that weren't added for it."]}}